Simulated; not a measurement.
{"property": "nucleation of a metal on a surface: a small cluster, flat against heaped", "metal": "Co", "atoms": 5, "substrate": "β-Si₃N₄(10-10) with 4.5 NH₂ and 4.5 NH per nm²", "series": ["Co clusters on β-Si₃N₄(10-10) with 4.5 NH₂ and 4.5 NH per nm², by the number of atoms", "Clusters of 5 atoms on β-Si₃N₄(10-10) with 4.5 NH₂ and 4.5 NH per nm², by the metal", "Clusters of 5 Co atoms, by the substrate"], "slab": "The slab was cut from the bulk crystal, with six planes of Si. Its lowest layers are held at the bulk's places, and their cut bonds are capped with H. Its top was annealed with the learned potential PET-MAD-S 1.6, and r²SCAN+rVV10 then chose among several forms. Its cell has 120 atoms.", "method": "Plane-wave PAW DFT, with a dipole correction, a 2×2 k-mesh and 0.03 eV of Gaussian smearing, from which the energies are extrapolated to none. r²SCAN+rVV10 (cutoff 510 eV) chose the structures. PBEsol (510 eV) and rev-vdW-DF2 (510 eV) relaxed those again wherever they give a value, with no wider search. All are on r²SCAN+rVV10's lattice. In the DFT code each final energy had a search for lower electronic states with collinear spins, which doesn't try every magnetic order. There is no spin–orbit, zero-point or thermal term, and no vibrations were calculated. The free atom is in each method's lowest state, which needn't be the real atom's.", "search": "The learned potentials PET-MAD-S v1.6.0 and PET-OMat-S v1.0.0 (with D3) and a third one relaxed 530 random, grown and altered starts, and any that split or came within 4.3 Å of its periodic image was dropped. r²SCAN+rVV10 at 450 eV on a 1×1 k-mesh shifted off Γ began to relax 20 of their low structures, and went on with 9, of which 5 had the full settings. A potential also chose some of the relaxations' steps, but every structure here ends on DFT's own forces (at most 0.06 eV/Å, or 0.08 in the other relaxed methods).", "definitions": "A cluster is heaped if an atom sits on top of others, or stands over 1.2 Å above one and clearly further from the slab, so an upright one counts. Any other is called flat, and can be tilted, puckered or even three-dimensional. Either may be a saddle. One under which a bond of the slab has parted counts apart, as reacted. Reactions, alloying and defects weren't searched for. But for their difference, the energies are of the lower of flat and heaped, and a positive binding is a gain.", "known_errors": "This method missed our own marks against measurements. In r²SCAN+rVV10, dimers' binding on metals had a median error of 47% (0.09 eV; always guessing the measured median gives 34%), too strong in 6 of 14, with the right sign in 10 of 11 changes over 0.1 eV. Lone atoms' binding, nearly all on metals, had a median error of 26% (0.53 eV; always guessing the measured median gives 15%), too strong in 21 of 26, with the right sign in 48 of 62 changes over 0.1 eV. Whether the flat cluster of six is the lower gave the observed wetting in 50 of 59 pairs, and wrongly said 'wets' in 9 and 'does not wet' in 0, while guessing that metals alone are wetted gets 50. No nitride, silica or passivated face was among these. A search of twice the effort from another seed, on 25 random pairs of this sort, ended over 0.1 eV lower for 8 of 129 structures and as much higher for 1 (by at most 1.2 eV, or 11% of that one's binding against free atoms). It found 6 forms that the first hadn't, and missed 3. With a denser mesh (and a metal one layer thicker) or a wider sheet, the binding per atom of 12 clusters of four against free atoms moved by at most 0.09 eV (2%). Heaped less flat moved by at most 0.11 eV (10% of its mean size), but for one case whose new search missed the lowest heap, by 2.0 eV.", "doubts": ["Some of these results are doubtful; see the notes after them."], "note": "Its flat form's atoms differ in height by 1.0 Å, so that form isn't a level layer. Its heaped form reaches 0.9 Å deeper than the flat one, into the surface or a hollow of it, and so isn't a mound on top.", "energies_eV": {"heaped less flat, for the whole cluster (positive if flat is lower)": {"r²SCAN+rVV10": -1.29, "PBEsol": -1.4, "rev-vdW-DF2": -1.12}, "binding per atom, against lone adatoms": {"r²SCAN+rVV10": 1.44, "PBEsol": 2.29, "rev-vdW-DF2": 1.92}, "binding of the last atom, against a lone adatom": {"r²SCAN+rVV10": 2.11, "PBEsol": 3.16, "rev-vdW-DF2": 2.59}, "energy per atom over the bulk metal": {"r²SCAN+rVV10": 2.08, "PBEsol": 2.25, "rev-vdW-DF2": 2.08}, "binding per atom, against free atoms": {"r²SCAN+rVV10": 2.82, "PBEsol": 3.57, "rev-vdW-DF2": 3.09}, "binding against two clusters, of 3 and 2 atoms": {"r²SCAN+rVV10": 2.62, "PBEsol": 3.07, "rev-vdW-DF2": 2.98}}, "agreement_on_the_sign": {"heaped less flat, for the whole cluster (positive if flat is lower)": "all 3 methods agree", "binding per atom, against lone adatoms": "all 3 methods agree"}, "reacted_over_the_lowest_intact_in_r²SCAN+rVV10_eV": -0.05, "structures_in_r²SCAN+rVV10": {"surface_cell_ang": [[11.56, 0.0], [-1.57, 11.45]], "flat": {"shape": "three-dimensional", "raised_atoms": 0, "distances_between_neighbours_ang": [2.2, 2.21, 2.25, 2.26, 2.26, 2.4, 2.57], "each_atom's_nearest_in_the_slab_ang": ["N 2.10, H 2.37, H 2.41", "H 2.69", "N 2.14", "N 2.06", "H 2.46"], "heights_over_the_clean_slab's_highest_atom_but_H_ang": [0.37, 1.38, 0.35, 0.34, 1.16], "largest_move_of_a_slab_atom_but_H_ang": 0.67, "bader_charge_e": 0.03, "atoms'_Hirshfeld_moments_muB": [1.8, 1.7, 1.9, 1.7, 2.1], "moment_of_the_cell_muB": 9.0, "highest_filled_and_lowest_empty_level_on_the_mesh_from_the_vacuum_eV": [-2.96, -2.4], "binding_within_the_cluster_lifted_off_and_frozen_eV": 9.67, "binding_of_that_frozen_cluster_to_the_slab_eV": 3.12, "distance_to_its_periodic_image_ang": 7.7, "atoms_from_its_middle_ang": ["Co -2.28 -0.13 -0.35", "Co -0.31 -0.32 0.66", "Co -0.46 1.69 -0.37", "Co 1.55 0.40 -0.38", "Co 1.50 -1.65 0.44"], "nearest_slab_atoms_ang": ["N 3.00 1.83 -0.68", "N -3.81 -1.52 -0.70", "N 0.52 3.56 -0.71", "H -0.60 -0.25 -2.02", "H -2.65 1.55 -2.04", "H 1.33 -1.93 -2.00", "H 3.86 1.43 -0.32", "H -3.44 -2.37 -0.29", "H -0.24 4.23 -0.47", "H 2.82 2.68 -0.17", "H -4.69 -1.26 -0.24", "H 1.26 3.77 -0.05", "N 2.03 0.83 -3.12", "H 4.31 -0.61 -0.37", "N -0.17 2.75 -3.19", "Si 3.09 2.01 -2.45", "N -0.65 -0.06 -3.03", "Si -4.04 -1.74 -2.44", "H -1.48 -3.23 -0.18", "Si 0.86 3.90 -2.43", "N -2.46 -2.16 -2.96", "N -2.85 1.87 -2.99", "Si 0.38 1.15 -3.61"]}, "heaped": {"shape": "three-dimensional", "raised_atoms": 2, "distances_between_neighbours_ang": [2.25, 2.27, 2.27, 2.29, 2.3, 2.42, 2.43, 2.45, 2.58], "each_atom's_nearest_in_the_slab_ang": ["N 2.06", "N 2.14, H 2.16, N 2.27, H 2.38", "N 2.07", "H 2.63", "H 3.12, H 3.22, H 3.33"], "heights_over_the_clean_slab's_highest_atom_but_H_ang": [0.94, -0.57, 0.68, 1.21, 1.36], "largest_move_of_a_slab_atom_but_H_ang": 0.31, "bader_charge_e": 0.04, "atoms'_Hirshfeld_moments_muB": [2.2, 1.9, 2.0, 2.3, 2.3], "moment_of_the_cell_muB": 11.0, "highest_filled_and_lowest_empty_level_on_the_mesh_from_the_vacuum_eV": [-3.01, -2.31], "binding_within_the_cluster_lifted_off_and_frozen_eV": 10.42, "binding_of_that_frozen_cluster_to_the_slab_eV": 3.67, "distance_to_its_periodic_image_ang": 9.3, "atoms_from_its_middle_ang": ["Co -1.25 -1.43 0.21", "Co 0.09 -0.04 -1.29", "Co 1.26 1.46 -0.04", "Co -1.02 0.84 0.48", "Co 0.92 -0.84 0.64"], "nearest_slab_atoms_ang": ["N -2.46 -2.83 -0.68", "N 2.57 2.94 -0.68", "N 1.06 -0.99 -2.95", "H -1.54 1.14 -2.08", "N -1.10 0.89 -2.98", "H 1.62 -1.56 -2.31", "H -2.11 -3.74 -0.37", "H -3.41 -2.64 -0.36", "H 2.24 3.82 -0.29", "H 3.48 2.71 -0.30", "H -0.10 3.74 -0.38", "H 3.71 0.41 -0.38", "H -3.91 -0.54 -0.20", "H 0.01 -3.93 -0.21", "N 1.57 1.82 -3.18", "Si 2.11 0.23 -3.63", "Si 2.61 3.00 -2.45", "Si -2.39 -2.73 -2.43", "Si -0.09 2.14 -3.62", "Si 0.13 -2.06 -3.97"]}, "reacted": {"shape": "three-dimensional", "distances_between_neighbours_ang": [2.18, 2.18, 2.26, 2.27, 2.27, 2.41, 2.43, 2.48, 3.08], "each_atom's_nearest_in_the_slab_ang": ["Si 3.80", "N 1.87", "N 1.99", "N 2.18, N 2.18, N 2.38", "N 1.97"], "heights_over_the_clean_slab's_highest_atom_but_H_ang": [1.39, 0.9, 0.1, -0.81, 0.18], "slab_bonds_parted": {"N–Si": 1}, "largest_move_of_a_slab_atom_but_H_ang": 2.36, "bader_charge_e": 0.81, "atoms'_Hirshfeld_moments_muB": [2.1, 1.9, 1.7, 1.6, 1.6], "moment_of_the_cell_muB": 9.0, "highest_filled_and_lowest_empty_level_on_the_mesh_from_the_vacuum_eV": [-2.98, -2.07], "distance_to_its_periodic_image_ang": 9.4, "atoms_from_its_middle_ang": ["Co -0.53 -0.62 1.04", "Co 1.11 1.17 0.55", "Co 1.31 -0.84 -0.26", "Co -0.94 -0.95 -1.16", "Co -0.95 1.25 -0.17"], "nearest_slab_atoms_ang": ["N 2.62 2.03 1.25", "N -1.23 3.19 -0.32", "N 3.28 -0.59 -0.30", "N -0.38 -2.50 -2.58", "N -2.57 -0.59 -2.57", "Si 1.07 1.36 -1.78", "N 0.11 0.30 -2.90", "H -0.46 3.59 0.22", "H 3.40 0.29 0.22", "H 2.76 2.02 2.26", "H 0.16 -3.08 -1.94", "H 2.86 2.96 0.94", "H -3.22 -0.14 -1.93", "H -2.11 3.62 0.00", "H 3.92 -1.31 0.05", "Si 0.68 -1.28 -3.26", "Si -1.53 0.64 -3.27", "Si 3.34 -0.42 -2.04", "N 2.30 -1.64 -2.75", "Si -1.02 3.35 -2.06", "N -2.11 2.20 -2.77", "N 0.60 3.00 -2.46", "N 2.75 1.13 -2.47"]}}, "lone_adatom": {"binding_against_the_free_atom_eV": {"r²SCAN+rVV10": 1.38, "PBEsol": 1.28, "rev-vdW-DF2": 1.17}, "in_r²SCAN+rVV10": {"each_atom's_nearest_in_the_slab_ang": ["N 2.03"], "heights_over_the_clean_slab's_highest_atom_but_H_ang": [0.7], "largest_move_of_a_slab_atom_but_H_ang": 0.32, "bader_charge_e": -0.03, "atoms'_Hirshfeld_moments_muB": [2.8], "moment_of_the_cell_muB": 3.0, "highest_filled_and_lowest_empty_level_on_the_mesh_from_the_vacuum_eV": [-3.72, -1.8]}}, "free_atom's_unpaired_electrons": {"r²SCAN+rVV10": 3.0, "PBEsol": 3.0, "rev-vdW-DF2": 3.0, "HSE06+D3(BJ)": 3.0}, "bulk_metal_cohesive_energy_eV": {"r²SCAN+rVV10": 4.89, "PBEsol": 5.82, "rev-vdW-DF2": 5.17}, "fcc_Co_over_the_hcp_that_is_the_reference_eV": {"r²SCAN+rVV10": -0.04, "PBEsol": 0.02, "rev-vdW-DF2": 0.02}, "clean_slab_in_r²SCAN+rVV10": {"band_edges_from_the_vacuum_on_a_2x2_mesh_through_Gamma_eV": [-4.8, -0.71]}, "other_runs": "Those of the lone adatom, the clean slab and the other references are in this pair's record of two atoms, and each smaller cluster's in its own.", "notes_on_the_results": {"doubts": ["Under the lone adatom, a slab atom over 4.5 Å away moved by 1.2 Å, so its energy may include a change of the surface itself.", "Under the flat cluster of 4, a slab atom over 4.5 Å away moved by 1.2 Å, so its energy may include a change of the surface itself.", "An atom of the heaped cluster of 4 lies 0.7 Å below the slab's highest atom but H, and so in the surface or a hollow of it.", "Under the flat cluster, a slab atom over 4.5 Å away moved by 1.1 Å, so its energy may include a change of the surface itself.", "With 5 Co a reacted structure lies lower in r²SCAN+rVV10, so the intact ones that the energies use are only metastable.", "The program questioned the state or energy of the heaped cluster in r²SCAN+rVV10 (unconfirmed_state)."]}, "run_times": ["relaxations with a learned potential, and not DFT, 5 runs (125 atoms): 1 to 22 s each on one shared H100.", "search for a cluster's structures on the learned potential PET-MAD-S v1.6.0 (125 atoms): 1,291 s on 8 vCPUs (AMD EPYC).", "search for a cluster's structures on the learned potential PET-OMat-S v1.0.0 (125 atoms): 1,155 s on 8 vCPUs (Intel Xeon).", "r²SCAN+rVV10 points of a first look at a cluster, in the DFT code, 8 runs (125 atoms): 196 to 661 s each on 8 vCPUs (AMD EPYC 9755, Intel Xeon).", "r²SCAN+rVV10 points of a first look at a cluster (first steps chosen on PET-MAD-S v1.6.0, corrected to them), in the DFT code, 5 runs (125 atoms): 223 to 529 s each on 8 vCPUs (AMD EPYC 9755, Intel Xeon).", "r²SCAN+rVV10 points of a first look at a cluster (first steps chosen on PET-OMat-S v1.0.0, corrected to them), in the DFT code, 7 runs (125 atoms): 308 to 1,253 s each on 8 vCPUs (AMD EPYC, AMD EPYC 9755, Intel Xeon).", "r²SCAN+rVV10 points that relax a cluster, in the DFT code, 5 runs (125 atoms): 648 to 2,687 s each on 8 vCPUs (AMD EPYC 9755, Intel Xeon).", "r²SCAN+rVV10 points that relax a cluster (first steps chosen on PET-OMat-S v1.0.0, corrected to them), in the DFT code, 3 runs (125 atoms): 570 to 918 s each on 8 vCPUs (Intel Xeon).", "r²SCAN+rVV10 points that relax a cluster (first steps chosen on PET-MAD-S v1.6.0, corrected to them), in the DFT code (125 atoms): 345 s on 8 vCPUs (Intel Xeon).", "r²SCAN+rVV10 points that relax a cluster, with the search for lower states, in the DFT code, 2 runs (125 atoms): 2,011 to 2,076 s each on 16 vCPUs (AMD EPYC, Intel Xeon).", "r²SCAN+rVV10 points that relax a cluster, with the search for lower states (first steps chosen on PET-OMat-S v1.0.0, corrected to them), in the DFT code, 2 runs (125 atoms): 2,709 to 4,228 s each on 16 vCPUs (AMD EPYC, AMD EPYC 9755).", "r²SCAN+rVV10 points that relax a cluster, with the search for lower states (first steps chosen on PET-MAD-S v1.6.0, corrected to them), in the DFT code (125 atoms): 1,688 s on 16 vCPUs (AMD EPYC).", "PBEsol points that relax a cluster, with the search for lower states, in the DFT code (125 atoms): 642 s on 16 vCPUs (AMD EPYC).", "rev-vdW-DF2 points that relax a cluster, with the search for lower states, in the DFT code (125 atoms): 978 s on 16 vCPUs (AMD EPYC).", "r²SCAN+rVV10 single points of a cluster lifted off its slab, with the search for lower states, in the DFT code, 2 runs (5 atoms): 521 to 1,939 s each on 8 vCPUs (Intel Xeon).", "PBEsol points that relax a cluster, with the search for lower states (first steps chosen on PET-OMat-S v1.0.0, corrected to them), in the DFT code (125 atoms): 678 s on 16 vCPUs (AMD EPYC).", "rev-vdW-DF2 points that relax a cluster, with the search for lower states (first steps chosen on PET-OMat-S v1.0.0, corrected to them), in the DFT code (125 atoms): 669 s on 16 vCPUs (AMD EPYC)."]}